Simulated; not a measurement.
{"property": "wetting of a surface by a metal: the energies of its first pseudomorphic layers", "metal": "Os", "substrate": "Ir(111)", "series": ["Whole layers on Ir(111), by the metal", "Whole layers of Os, by the substrate"], "slab": "The slab was cut from the bulk crystal, and its lowest 2 atoms are held. Its cell has 8 atoms.", "method": "Plane-wave PAW DFT, with a dipole correction, a 18×18 k-mesh and 0.15 eV of Gaussian smearing, from which the energies are extrapolated to none. r²SCAN+rVV10 (cutoff 570 eV) chose the structures. PBEsol (420 eV), rev-vdW-DF2 (420 eV) and RPBE (420 eV) relaxed those again wherever they give a value, with no wider search. Each of these has its own lattice constant. In the DFT code each final energy had a search for lower electronic states with collinear spins, which doesn't try every magnetic order. There is no spin–orbit, zero-point or thermal term, and no vibrations were calculated. The free atom is in each method's lowest state, which needn't be the real atom's.", "search": "Each layer has one atom in the face's smallest cell. It was relaxed from each deep hollow of the best stack so far. Each method then relaxed the best again from a shifted start with no symmetry, while the other places may be saddles. The buried layer began as the first, with its atom and the substrate's top one swapped. The face's smallest cell allows nothing with a longer period, such as a slightly denser or looser layer, a dislocation, a ripple, or an alloy or antiferromagnetic order within a layer, any of which could lie lower. The clean face is unreconstructed too, which favours wetting where the real one reconstructs.", "definitions": "A layer's energy is the best stack's with it less the best without it, for each atom, over the unstrained bulk metal. If the first is negative, a whole layer is lower than large islands on this bare surface, so the metal wets it in equilibrium. If it's positive, this pseudomorphic layer alone doesn't wet.", "known_errors": "This method missed our own mark against measurements. In r²SCAN+rVV10 the first layer's sign gave the observed growth in 29 of 35 pairs, and wrongly said 'wets' in 1 and 'does not wet' in 5, while guessing that metals alone are wetted gets 29. Most of the latter misses are cobalt's. Real growth needn't be in equilibrium, and no nitride or carbide was among those pairs. On twelve of their own faces, metals' layers, which should be zero, were within 0.04 eV of it (about 1% of their cohesive energies). The smallest cell can hold a layer that isn't stable. Growing a stack layer by layer can miss a lower one. ", "layers'_energies_over_the_bulk_metal_eV": {"layer 1": {"r²SCAN+rVV10": 0.38, "PBEsol": 0.38, "rev-vdW-DF2": 0.37, "RPBE": 0.38}, "layer 2": {"r²SCAN+rVV10": -0.13, "PBEsol": -0.13, "rev-vdW-DF2": -0.13, "RPBE": -0.13}, "layer 3": {"r²SCAN+rVV10": -0.01, "PBEsol": 0.0, "rev-vdW-DF2": -0.01, "RPBE": -0.01}}, "agreement_on_the_sign": {"layer 1": "all 4 methods agree", "layer 2": "all 4 methods agree", "layer 3": "too close to tell, as a value is within 0.04 eV of zero"}, "first_layer's_change_of_the_surface_energy_J_per_m2": {"r²SCAN+rVV10": 0.96, "PBEsol": 0.95, "rev-vdW-DF2": 0.92, "RPBE": 0.94}, "first_layer's_binding_against_free_atoms_eV": {"r²SCAN+rVV10": 8.18, "PBEsol": 9.08, "rev-vdW-DF2": 8.34, "RPBE": 7.21}, "first_layer_buried_under_the_substrate's_top_layer_over_lying_on_it_eV": {"r²SCAN+rVV10": -0.39, "PBEsol": -0.39, "rev-vdW-DF2": -0.38, "RPBE": -0.39}, "free_atom's_unpaired_electrons": {"r²SCAN+rVV10": 4.0, "PBEsol": 4.0, "rev-vdW-DF2": 4.0, "RPBE": 4.0}, "bulk_metal_cohesive_energy_eV": {"r²SCAN+rVV10": 8.56, "PBEsol": 9.46, "rev-vdW-DF2": 8.71, "RPBE": 7.59}, "in_r²SCAN+rVV10": {"surface_cell_ang": [[2.711, 0.0], [1.356, 2.348]], "bulk_metal": "hcp, with a = 2.731 Å and c = 4.309 Å", "principal_strains_of_the_layers_percent": {"against its own hcp (0001)": [-0.7, -0.7]}, "clean_slab": {"work_function_eV": 5.63}, "with 1 layer": {"neighbours_beneath_from_the_first_layer_up": ["3 Ir at 2.63 Å, and straight above Ir at a depth of 6.58 Å"], "top_layer's_other_places_over_this_one_eV": {"3 Ir at 2.64 Å, and straight above Ir at a depth of 4.37 Å": 0.07}, "bader_charges_from_the_first_layer_up_e": [0.04], "Hirshfeld_moments_from_the_first_layer_up_muB": [0.0], "top_layer's_d_band_centre_within_-10_to_8_eV_of_the_Fermi_level_eV": -1.74, "work_function_eV": 5.63, "atoms_ang": ["Ir 1.356 0.783 2.000", "Ir 2.711 1.565 4.214", "Ir 0.001 0.000 6.408", "Ir 1.357 0.783 8.628", "Ir 2.713 1.566 10.841", "Ir 0.002 0.001 13.057", "Ir 1.358 0.784 15.268", "Ir 2.715 1.567 17.522", "Os 4.071 2.350 19.640"]}, "with 2 layers": {"neighbours_beneath_from_the_first_layer_up": ["1 Ir at 2.68 Å and 2 Ir at 2.69 Å, and straight above Ir at a depth of 6.65 Å", "3 Os at 2.59 Å, and straight above Ir at a depth of 4.25 Å"], "top_layer's_other_places_over_this_one_eV": {"3 Os at 2.61 Å, and straight above Ir at a depth of 6.56 Å": 0.11}, "bader_charges_from_the_first_layer_up_e": [0.17, -0.06], "Hirshfeld_moments_from_the_first_layer_up_muB": [0.0, 0.0], "top_layer's_d_band_centre_within_-10_to_8_eV_of_the_Fermi_level_eV": -1.9, "work_function_eV": 5.45, "atoms_ang": ["Ir 1.356 0.783 2.000", "Ir 2.711 1.565 4.214", "Ir -0.004 -0.001 6.407", "Ir 1.348 0.781 8.630", "Ir 2.700 1.563 10.843", "Ir -0.014 -0.003 13.054", "Ir 1.339 0.779 15.264", "Ir 2.692 1.561 17.523", "Os 4.046 2.343 19.705", "Os 6.756 3.908 21.773"]}, "with 3 layers": {"neighbours_beneath_from_the_first_layer_up": ["3 Ir at 2.70 Å, and straight above Ir at a depth of 6.65 Å", "3 Os at 2.65 Å, and straight above Ir at a depth of 4.34 Å", "3 Os at 2.61 Å, and straight above Os at a depth of 4.22 Å"], "top_layer's_other_places_over_this_one_eV": {"3 Os at 2.64 Å, and straight above Ir at a depth of 8.74 Å": 0.28}, "bader_charges_from_the_first_layer_up_e": [0.07, 0.11, -0.08], "Hirshfeld_moments_from_the_first_layer_up_muB": [0.0, 0.0, 0.0], "top_layer's_d_band_centre_within_-10_to_8_eV_of_the_Fermi_level_eV": -1.75, "work_function_eV": 5.45, "atoms_ang": ["Ir 1.356 0.783 2.000", "Ir 2.711 1.565 4.214", "Ir -0.001 0.001 6.407", "Ir 1.353 0.785 8.629", "Ir 2.707 1.568 10.844", "Ir -0.005 0.004 13.059", "Ir 1.349 0.788 15.265", "Ir 2.703 1.571 17.507", "Os 4.058 2.354 19.712", "Os 6.769 3.920 21.846", "Os 8.124 4.702 23.931"]}, "with the buried layer": {"top_atoms_ang": ["Ir 0.004 0.002 13.055", "Ir 1.360 0.786 15.311", "Os 2.717 1.568 17.488", "Ir 4.072 2.351 19.621"]}}, "run_times": ["r²SCAN+rVV10 relaxation of a bulk metal in the DFT code, 2 runs (1 to 2 atoms): 12 to 18 s each on 8 vCPUs (AMD EPYC).", "r²SCAN+rVV10 relaxation of a clean slab (8 atoms): 131 s on 16 vCPUs (AMD EPYC).", "r²SCAN+rVV10 relaxation of whole layers, with the search for lower states, in the DFT code, 8 runs (9 to 11 atoms): 342 to 746 s each on 8 vCPUs (AMD EPYC).", "r²SCAN+rVV10 relaxation of whole layers from a shifted start, with no symmetry, in the DFT code, 4 runs (9 to 11 atoms): 98 to 313 s each on 8 vCPUs (AMD EPYC).", "PBEsol relaxation of a bulk metal in the DFT code, 2 runs (1 to 2 atoms): 8 to 9 s each on 8 vCPUs (AMD EPYC).", "PBEsol relaxation of a clean slab (8 atoms): 6 s on 16 vCPUs (AMD EPYC).", "PBEsol relaxation of whole layers, with the search for lower states, in the DFT code, 4 runs (9 to 11 atoms): 118 to 202 s each on 8 vCPUs (AMD EPYC).", "PBEsol relaxation of whole layers from a shifted start, with no symmetry, in the DFT code, 4 runs (9 to 11 atoms): 51 to 131 s each on 8 vCPUs (AMD EPYC).", "rev-vdW-DF2 relaxation of a bulk metal in the DFT code, 2 runs (1 to 2 atoms): 7 to 17 s each on 8 vCPUs (AMD EPYC).", "rev-vdW-DF2 relaxation of a clean slab (8 atoms): 7 s on 16 vCPUs (AMD EPYC).", "rev-vdW-DF2 relaxation of whole layers, with the search for lower states, in the DFT code, 4 runs (9 to 11 atoms): 112 to 175 s each on 8 vCPUs (AMD EPYC).", "rev-vdW-DF2 relaxation of whole layers from a shifted start, with no symmetry, in the DFT code, 4 runs (9 to 11 atoms): 50 to 115 s each on 8 vCPUs (AMD EPYC).", "RPBE relaxation of a bulk metal in the DFT code, 2 runs (1 to 2 atoms): 9 s each on 8 vCPUs (AMD EPYC).", "RPBE relaxation of a clean slab (8 atoms): 6 s on 16 vCPUs (AMD EPYC).", "RPBE relaxation of whole layers, with the search for lower states, in the DFT code, 4 runs (9 to 11 atoms): 141 to 206 s each on 8 vCPUs (AMD EPYC).", "RPBE relaxation of whole layers from a shifted start, with no symmetry, in the DFT code, 4 runs (9 to 11 atoms): 52 to 82 s each on 8 vCPUs (AMD EPYC).", "r²SCAN+rVV10 single point of a clean slab, with the search for lower states, in the DFT code (8 atoms): 125 s on 16 vCPUs (AMD EPYC).", "r²SCAN+rVV10 states of a free atom in the DFT code (1 atoms): 363 s on 8 vCPUs (AMD EPYC).", "PBEsol single point of a clean slab, with the search for lower states, in the DFT code (8 atoms): 41 s on 16 vCPUs (AMD EPYC).", "PBEsol states of a free atom in the DFT code (1 atoms): 23 s on 8 vCPUs (AMD EPYC).", "rev-vdW-DF2 single point of a clean slab, with the search for lower states, in the DFT code (8 atoms): 41 s on 16 vCPUs (AMD EPYC).", "rev-vdW-DF2 states of a free atom in the DFT code (1 atoms): 43 s on 8 vCPUs (AMD EPYC).", "RPBE single point of a clean slab, with the search for lower states, in the DFT code (8 atoms): 38 s on 16 vCPUs (AMD EPYC).", "RPBE states of a free atom in the DFT code (1 atoms): 55 s on 8 vCPUs (AMD EPYC)."]}